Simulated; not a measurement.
{"series": "Single impacts of Br at 25 eV on bare monoclinic HfO₂(-111), along the normal", "what_changes": "the aim", "about": "These values are gathered from the members' own records, and the series may have further members that aren't given here. A pair of members is compared in the methods that have both. The methods disagree on it if two put it in opposite orders, each by more than any stated margin, and it's otherwise too close to tell if one is within that margin. Signs are counted likewise. A percentage is null where the mean size is within the margin. Agreement between methods doesn't show that they're right.", "quantities": [{"quantity": "the share of its energy that the projectile takes away, in %", "methods_and_checks": ["Each value is from one trajectory of a neutral atom into a slab at rest, by Born–Oppenheimer dynamics in VASP in the functional that is named. It hasn't been checked against measurements. The periodic cells are small, which can change what leaves and the damage. Such cells were tested against much larger ones with Ar, on a learned potential. Where either cell lost an atom off its top, both lost as many in about 70%. The counts of broken bonds differed by 28% of their mean. Bonds are judged by distance."], "members": [{"member": "a point 0.1 Å from the highest Hf atom", "note": "In r²SCAN: The Br is reflected, and keeps 3.54 eV (14.2% of its energy). Nothing else leaves within 554 fs. No bond is left broken or new. Its own record lists a doubt.", "r²SCAN": 14.2, "PBEsol": 13.6, "RPBE": 15.6}, {"member": "point 1 of an evenly scattered sequence", "note": "In r²SCAN: The Br stays, and once relaxed lies 1.2 Å above the host's top, bonded to 2 Hf (2.80 to 3.39 Å). Nothing leaves within 377 fs. Once relaxed, the slab's remaining atoms are within 0.3 Å of their places, and no bond between them is broken or new.", "r²SCAN": 0.0}]}, {"quantity": "the projectile's greatest depth beneath the host's highest atom, in Å", "methods_and_checks": ["Each value is from one trajectory of a neutral atom into a slab at rest, by Born–Oppenheimer dynamics in VASP in the functional that is named. It hasn't been checked against measurements."], "members": [{"member": "a point 0.1 Å from the highest Hf atom", "note": "Its own record lists a doubt.", "r²SCAN": -0.64, "PBEsol": -0.63, "RPBE": -0.63}, {"member": "point 1 of an evenly scattered sequence", "r²SCAN": 1.15}]}, {"quantity": "the greatest kinetic energy of any of the slab's atoms, in eV", "methods_and_checks": ["Each value is from one trajectory of a neutral atom into a slab at rest, by Born–Oppenheimer dynamics in VASP in the functional that is named. It hasn't been checked against measurements."], "members": [{"member": "a point 0.1 Å from the highest Hf atom", "note": "Its own record lists a doubt.", "r²SCAN": 16.93, "PBEsol": 17.46, "RPBE": 16.61}, {"member": "point 1 of an evenly scattered sequence", "r²SCAN": 5.2}]}, {"quantity": "the potential energy at the step with the greatest force on the projectile, in eV", "methods_and_checks": ["Single points in VASP on structures from one r²SCAN trajectory for each member, counted from the slab at rest and the projectile far away. All the methods share those structures, and what an impact leaves is partly chance, so their agreement doesn't make a jump between members a trend. No such energy has been checked against a measurement."], "members": [{"member": "a point 0.1 Å from the highest Hf atom", "note": "Its own record lists a doubt.", "r²SCAN": 17.65, "r²SCAN+rVV10": 17.45, "PBEsol": 16.8, "RPBE": 18.53}, {"member": "point 1 of an evenly scattered sequence", "r²SCAN": 10.89, "r²SCAN+rVV10": 10.62, "PBEsol": 9.91, "RPBE": 11.89}], "agreement": {"margin": 0.2, "all methods": {"on_each_member's_sign": {"agree": 2, "disagree": 0}, "on_each_pair's_order": {"agree": 1, "disagree": 0}}, "r²SCAN+rVV10 against r²SCAN": {"on_each_member's_sign": {"agree": 2, "disagree": 0}, "on_each_pair's_order": {"agree": 1, "disagree": 0}, "mean_difference": -0.235, "mean_absolute_difference_as_percent_of_the_mean_size": 1.6, "mean_absolute_difference_in_changes_between_members_as_percent_of_their_mean_size": 1.0}, "PBEsol against r²SCAN": {"on_each_member's_sign": {"agree": 2, "disagree": 0}, "on_each_pair's_order": {"agree": 1, "disagree": 0}, "mean_difference": -0.915, "mean_absolute_difference_as_percent_of_the_mean_size": 6.4, "mean_absolute_difference_in_changes_between_members_as_percent_of_their_mean_size": 1.9}, "RPBE against r²SCAN": {"on_each_member's_sign": {"agree": 2, "disagree": 0}, "on_each_pair's_order": {"agree": 1, "disagree": 0}, "mean_difference": 0.94, "mean_absolute_difference_as_percent_of_the_mean_size": 6.6, "mean_absolute_difference_in_changes_between_members_as_percent_of_their_mean_size": 1.8}}}]}